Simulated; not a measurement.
{"formula": "FrClF4", "space_group": "C2/c", "property": "effective masses", "method": {"name": "r²SCAN without spin–orbit coupling or phonons, as the bare bands' conductivity masses, averaged over each edge's carriers at 300 K", "program": "The DFT code and BoltzTraP2 26.3.1"}, "notes": ["A carrier's mass is the harmonic mean over directions.", "The distance to the next band is the least at one k-point, among the states within 0.1 eV of the edge.", "Coordinates of k are in the reciprocal axes of the conventional cell.", "The remaining notes are on the crystal's structure and ground state.", "Nearly all the compounds of Fr from which the hull is built are copies of like elements' compounds, so a missing competing phase is likelier than usual.", "The gap of a halide in r²SCAN is typically 25 to 35% too narrow, by our tests."], "caution": "Some of these results are doubtful; see the notes after them.", "structure": {"cell": {"a": 11.024, "b": 5.689, "c": 8.752, "beta": 109.63}, "sites": [["Fr", "4e", 0, 0.2039, 0.25], ["Cl", "4c", 0.25, 0.25, 0], ["F", "8f", 0.0781, 0.3072, 0.9347], ["F", "8f", 0.2253, 0.0105, 0.606]], "relaxed_in": "r²SCAN", "starting_structure": "a guess, made by putting other elements into another crystal's structure, with its cell estimated from like compounds, by learned potentials and a fit to DFT's volumes"}, "values": {"electron_mass_mₑ": 8.3, "electron_masses_by_direction_mₑ": {"at 5° from a": 5.0, "along b": 9.9, "at 5° from the normal to the ab plane": 17}, "electron_density_of_states_mass_mₑ": 17, "effective_density_of_conduction_states_at_300_K_per_cm3": 1.8e+21, "conduction_bottom_at": "zone-boundary point k = (0.5, 0.5, −0.5)", "distance_to_the_next_conduction_band_eV": 0.0, "hole_mass_mₑ": 13, "hole_masses_by_direction_mₑ": {"at 6° from c": 7.2, "along b": 18, "at 6° from the normal to the bc plane": 31}, "hole_density_of_states_mass_mₑ": 14, "effective_density_of_valence_states_at_300_K_per_cm3": 1.3e+21, "valence_top_at": "zone-boundary point k = (1, 0, 0)", "distance_to_the_next_valence_band_eV": 0.0}, "ground_state": {"method": "r²SCAN", "program": "dft", "energy_above_hull_meV_per_atom": 0, "magnetic_order": "none"}, "notes_on_the_results": {"notes": ["HSE06 puts the conduction bottom near k = (0, 0.32, 0), so the electrons' masses may differ from these."], "on_the_method": {"known_error": "We have no test on bands as narrow as its electrons' and holes', whose masses depend strongly on the functional, and whose real carriers often hop as small polarons."}}, "run_times": {"this_property": ["r²SCAN single point with band energies, 4 runs (12 atoms, 48 k-points): from 9 s (bands at 69 k-points) to 36 s (bands at 320 k-points) on 16 vCPUs (Intel Xeon), summing to 1.7 min.", "r²SCAN single point with band energies, 2 runs (12 atoms, 48 k-points): 28 s (bands at 1 k-point) and 30 s (bands at 39 k-points) on 4 vCPUs (Intel Xeon).", "BoltzTraP2, band interpolation and Boltzmann transport (12 atoms, 6 bands, 379 irreducible k-points): 8 s on 4 vCPUs (AMD EPYC).", "Together these used 32 vCPU-minutes."]}}